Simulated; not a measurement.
{"subject": "How a conductor's surface scatters electrons", "conductor": "MoSi2 (C11b)", "axes_of_its_indices_A_and_degrees": [3.202, 3.202, 7.818, 90.0, 90.0, 90.0], "face": "MoSi2(110)", "its_state": "one adsorbed H in the cell", "cell's_area_A2": 141.6, "method": "Reflections of Bloch states by plane-wave PAW DFT, on structures relaxed in r²SCAN.", "no_result": {"r²SCAN": "The cell is too narrow for this Fermi surface, as uniform scattering among the states that it can join would lose only 0.42 of the drift.", "PBEsol": "The cell is too narrow for this Fermi surface, as uniform scattering among the states that it can join would lose only 0.47 of the drift.", "LAK": "The cell is too narrow for this Fermi surface, as uniform scattering among the states that it can join would lose only 0.39 of the drift."}, "our_tests": "Wider cells didn't settle this. In r²SCAN, in six cells of MoSi2(110) with 1.5 to 3.1 times the usual area, uniform scattering would still lose only 0.46 to 0.76 of the drift. One adsorbed O's cross-section scattered between 23 and 51 Å² in them, each with a mesh's error of 16 to 31%, against 9 Å² in the usual cell.", "run_times": ["r²SCAN relaxation of a face in the DFT code, 4 runs (120 to 121 atoms): 10 to 14 s each on one H200.", "r²SCAN Fermi surface of the perfect crystal (3 atoms): 7 s on 16 vCPUs (AMD EPYC).", "PBEsol Fermi surface of the perfect crystal (3 atoms): 6 s on 16 vCPUs (AMD EPYC).", "relaxations with a learned potential, and not DFT (121 atoms): 2 s on one shared H100.", "r²SCAN reflections at a slab's faces in the DFT code (265 atoms): 537 s on one H200.", "PBEsol reflections at a slab's faces in the DFT code (265 atoms): 602 s on one H100.", "LAK Fermi surface of the perfect crystal (3 atoms): 10 s on 16 vCPUs (AMD EPYC).", "LAK reflections at a slab's faces in the DFT code (265 atoms): 540 s on one H200."]}